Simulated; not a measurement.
{"series": "Selective deposition: each precursor on a layer of HBpin [pinacolborane] on bare W(110)", "what_changes": "the precursor", "about": "These values are gathered from the members' own records, and the series may have further members that aren't given here. A pair of members is compared in the methods that have both. The methods disagree on it if two put it in opposite orders, each by more than any stated margin, and it's otherwise too close to tell if one is within that margin. Signs are counted likewise. A percentage is null where the mean size is within the margin. Agreement between methods doesn't show that they're right.", "quantities": [{"quantity": "the whole precursor's adsorption energy on the full layer, in eV", "methods_and_checks": ["Plane-wave PAW DFT on slabs in the DFT code. Learned potentials proposed the structures, r²SCAN+rVV10 converged them, and any other method is a single point on those. Energies have no zero-point terms. Each member has the fastest of its searched reactions, by transition-state theory at 250 °C and 10 Pa, so the sort can change along the series. A product can fall back until its by-product leaves, or until a further step uses it up, which is assumed to take a second. An H atom that splits off an arriving molecule on a metal is assumed not to return. The layer is one packing in a small periodic cell, on an ideal slab, and a missing molecule repeats in every cell. A real layer has a range of gaps, and boundaries and dirt, and can spread aside to make room. A co-reactant can also change it, as by hydrolysing a silane's remaining ligands. So these numbers don't say whether a real film grows. No barrier in a layer has been checked against a measurement. Forty cases on layers were searched again, from another seed and with twice the effort. In r²SCAN+rVV10, 76 bound states moved by 0.06 eV on average (5% of the binding), and three were lower by 0.2 to 0.9 eV. 126 reactions' tops moved by 0.15 eV (13% of their mean distance from the gas's level): 12 were lower by 0.2 to 1.3 eV, and 14 higher by 0.2 to 1.0. So the fastest rate at 250 °C moved over a hundredfold on 17 of 75 faces. Both searches share their potentials and their rules for sites, and can miss the same path. These are calculated steps on ideal slabs, and no forecast of whether or where a film grows, even where the methods agree. A rule that we built on such steps called 22 of 50 published cases of selective deposition rightly (44%), where always saying “no selectivity” gets 25."], "members": [{"member": "Hf(NMe₂)₄ [tetrakis(dimethylamido)hafnium]", "r²SCAN+rVV10": -0.77, "rev-vdW-DF2": -0.66, "optB88-vdW": -0.97}, {"member": "HfCl₄ [hafnium tetrachloride]", "note": "It binds more strongly beyond a barrier to its entry.", "r²SCAN+rVV10": -0.44, "rev-vdW-DF2": -0.39, "optB88-vdW": -0.58}]}, {"quantity": "the energy of the fastest reaction's top on the full layer, from the reactants, in eV", "methods_and_checks": ["Plane-wave PAW DFT on slabs in the DFT code. Learned potentials proposed the structures, r²SCAN+rVV10 converged them, and any other method is a single point on those. Energies have no zero-point terms. Each member has the fastest of its searched reactions, by transition-state theory at 250 °C and 10 Pa, so the sort can change along the series. A product can fall back until its by-product leaves, or until a further step uses it up, which is assumed to take a second. An H atom that splits off an arriving molecule on a metal is assumed not to return. The layer is one packing in a small periodic cell, on an ideal slab, and a missing molecule repeats in every cell. A real layer has a range of gaps, and boundaries and dirt, and can spread aside to make room. A co-reactant can also change it, as by hydrolysing a silane's remaining ligands. So these numbers don't say whether a real film grows. No barrier in a layer has been checked against a measurement. Forty cases on layers were searched again, from another seed and with twice the effort. In r²SCAN+rVV10, 76 bound states moved by 0.06 eV on average (5% of the binding), and three were lower by 0.2 to 0.9 eV. 126 reactions' tops moved by 0.15 eV (13% of their mean distance from the gas's level): 12 were lower by 0.2 to 1.3 eV, and 14 higher by 0.2 to 1.0. So the fastest rate at 250 °C moved over a hundredfold on 17 of 75 faces. Both searches share their potentials and their rules for sites, and can miss the same path. These are calculated steps on ideal slabs, and no forecast of whether or where a film grows, even where the methods agree. A rule that we built on such steps called 22 of 50 published cases of selective deposition rightly (44%), where always saying “no selectivity” gets 25."], "members": [{"member": "Hf(NMe₂)₄ [tetrakis(dimethylamido)hafnium]", "note": "Hf(NMe₂)₄ → C₈H₂₃HfN₄* + H*, by C–H scission. Its product has a HfC₈H₂₃N₄ with no bond to the face or the layer. Whether that would stay wasn't calculated.", "r²SCAN+rVV10": 1.54, "rev-vdW-DF2": 1.7, "optB88-vdW": 1.35}, {"member": "HfCl₄ [hafnium tetrachloride]", "note": "HfCl₄ → HfCl₃* + Cl*. Its top is a constrained structure, and no saddle. Somewhere on its path inhibitors have moved across the face, with no barrier calculated for that.", "r²SCAN+rVV10": 0.38, "rev-vdW-DF2": 0.68, "optB88-vdW": 0.53}]}, {"quantity": "the whole precursor's adsorption energy on the layer with one molecule missing, in eV", "methods_and_checks": ["Plane-wave PAW DFT on slabs in the DFT code. Learned potentials proposed the structures, r²SCAN+rVV10 converged them, and any other method is a single point on those. Energies have no zero-point terms. Each member has the fastest of its searched reactions, by transition-state theory at 250 °C and 10 Pa, so the sort can change along the series. A product can fall back until its by-product leaves, or until a further step uses it up, which is assumed to take a second. An H atom that splits off an arriving molecule on a metal is assumed not to return. The layer is one packing in a small periodic cell, on an ideal slab, and a missing molecule repeats in every cell. A real layer has a range of gaps, and boundaries and dirt, and can spread aside to make room. A co-reactant can also change it, as by hydrolysing a silane's remaining ligands. So these numbers don't say whether a real film grows. No barrier in a layer has been checked against a measurement. Forty cases on layers were searched again, from another seed and with twice the effort. In r²SCAN+rVV10, 76 bound states moved by 0.06 eV on average (5% of the binding), and three were lower by 0.2 to 0.9 eV. 126 reactions' tops moved by 0.15 eV (13% of their mean distance from the gas's level): 12 were lower by 0.2 to 1.3 eV, and 14 higher by 0.2 to 1.0. So the fastest rate at 250 °C moved over a hundredfold on 17 of 75 faces. Both searches share their potentials and their rules for sites, and can miss the same path. These are calculated steps on ideal slabs, and no forecast of whether or where a film grows, even where the methods agree. A rule that we built on such steps called 22 of 50 published cases of selective deposition rightly (44%), where always saying “no selectivity” gets 25."], "members": [{"member": "Hf(NMe₂)₄ [tetrakis(dimethylamido)hafnium]", "r²SCAN+rVV10": -1.17, "rev-vdW-DF2": -1.0, "optB88-vdW": -1.37}, {"member": "HfCl₄ [hafnium tetrachloride]", "r²SCAN+rVV10": -3.06, "rev-vdW-DF2": -2.7, "optB88-vdW": -2.8}]}, {"quantity": "the energy of the fastest reaction's top on the layer with one molecule missing, from the reactants, in eV", "methods_and_checks": ["Plane-wave PAW DFT on slabs in the DFT code. Learned potentials proposed the structures, r²SCAN+rVV10 converged them, and any other method is a single point on those. Energies have no zero-point terms. Each member has the fastest of its searched reactions, by transition-state theory at 250 °C and 10 Pa, so the sort can change along the series. A product can fall back until its by-product leaves, or until a further step uses it up, which is assumed to take a second. An H atom that splits off an arriving molecule on a metal is assumed not to return. The layer is one packing in a small periodic cell, on an ideal slab, and a missing molecule repeats in every cell. A real layer has a range of gaps, and boundaries and dirt, and can spread aside to make room. A co-reactant can also change it, as by hydrolysing a silane's remaining ligands. So these numbers don't say whether a real film grows. No barrier in a layer has been checked against a measurement. Forty cases on layers were searched again, from another seed and with twice the effort. In r²SCAN+rVV10, 76 bound states moved by 0.06 eV on average (5% of the binding), and three were lower by 0.2 to 0.9 eV. 126 reactions' tops moved by 0.15 eV (13% of their mean distance from the gas's level): 12 were lower by 0.2 to 1.3 eV, and 14 higher by 0.2 to 1.0. So the fastest rate at 250 °C moved over a hundredfold on 17 of 75 faces. Both searches share their potentials and their rules for sites, and can miss the same path. These are calculated steps on ideal slabs, and no forecast of whether or where a film grows, even where the methods agree. A rule that we built on such steps called 22 of 50 published cases of selective deposition rightly (44%), where always saying “no selectivity” gets 25."], "members": [{"member": "Hf(NMe₂)₄ [tetrakis(dimethylamido)hafnium]", "note": "Hf(NMe₂)₄ → C₈H₂₃HfN₄* + H*, by C–H scission, where the product has changes beyond this equation (1 more C–H bond parted). Somewhere on its path other bonds changed too, or an inhibitor was pushed up.", "r²SCAN+rVV10": -0.53, "rev-vdW-DF2": -0.27, "optB88-vdW": -0.53}, {"member": "HfCl₄ [hafnium tetrachloride]", "note": "HfCl₄ → its products* (Hf–Cl parted). It's taken to have no barrier, which DFT didn't test."}]}]}